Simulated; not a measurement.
{"film": "amorphous In–Ga–Mg oxide (In:Ga:Mg = 1:1:1)", "defect": "an oxygen vacancy", "series": "Oxygen vacancies in amorphous In–Ga–Mg oxide (In:Ga:Mg = 1:1:1), from site to site", "method": "Plane-wave PAW DFT in our DFT code, at the one k-point (¼, ¼, ¼) and at the film's own fixed lattice. r²SCAN found the structures, with the middle of a smooth cutoff at 330 eV in the searches and then at 540 eV. HSE06, DD-PBE0 and HISS are single points at those structures, at 510 eV. DD-PBE0 has 1/ε∞ = 0.3 of exact exchange, by the film's calculated ε∞, and HISS is a double range-separated hybrid. An even number of electrons was relaxed without spin, and then tested for a lower magnetic state in r²SCAN, but in the hybrids only at saddles with a narrow gap. \"HSE06, relaxed\" is no single point, but has each structure converged again in HSE06. At each charge DFT relaxed starting structures about the site, and for a full shell that stayed there a learned potential proposed more. The lowest form at the site was taken, which needn't be the lowest in the cell. Where hops were searched, it then settled, step by step, into any lower minimum that it reaches with its electrons kept, either over less than 0.2 eV or, if that minimum is no hop away, by a way no higher than its lowest hop. Values are for the settled form unless they say otherwise. A vacancy lies at that O site of the perfect film which is left over when all O are matched to those by the least movement, so it can move while trapped electrons stay on some of the same metals. An ionised one often settles at another site, and its main level then includes that move. Annealing, which wasn't done, would let an ionised one find lower sites and the glass close up further about it, and so raise its levels. Where no other start held two electrons, some moved metals or an O by 1 to 3 Å to make room for them, and how fast such a form arises is unknown. A hop moves an O or H by over 1.5 Å to another site, or changes what an H is bonded to. It keeps any trapped electrons at every minimum and saddle on its way, and in r²SCAN has a barrier back of at least 0.15 eV. Its barrier is r²SCAN's highest saddle over the start, with no zero-point energy or correction for images. Where it has several, those within 0.1 eV of that one were tested too, and some lower ones, as where its prefactor is large. Its rate adds the waiting time over any of them that lengthens the wait by a quarter or more in some method. An untested one may still be the slowest. A rate is along that one way, and counts no time in any minimum but the start. A hop's end may fall further. A single hop may be undone, so these aren't the activation energies of diffusion. Climbing-image nudged elastic bands (NEBs) ran towards the likeliest neighbouring minima. A saddle was sought at each hump, and any that converged was relaxed down both sides, until saddles, or NEBs with no hump, joined the two ends, or a few rounds had run. The lowest hops found are given, with each sort of end in turn. Rates are from harmonic transition-state theory with quantum modes and no thermal expansion, times Skodje and Truhlar's tunnelling factor for a parabolic barrier. A prefactor is one saddle's rate divided by exp(−barrier/kT), so it includes the zero-point energy, which the barrier leaves out. Every method's rate has r²SCAN's prefactor, in which any other mode within 15 cm⁻¹ of zero counts as 15. The modes are the whole cell's, at the lower cutoff. Structures and charges are r²SCAN's. A metal counts as bonded to O and to H within 2.65 and 2.45 Å for In, 2.35 and 2.2 Å for Ga and 2.65 and 2.45 Å for Mg. A bond to O is broken or made if it passes that by 0.15 Å on both sides. Coordinates are in Å from the O, the vacant site, the H or the middle of two H.", "film's_making": "The film is modelled by 6 cubic and periodic cells of 154 atoms, with no surface and no hydrogen of their own. They're fully oxidised (In at +3, Ga at +3, Mg at +2), so no cation dopes them, and they have no carriers. A learned potential cooled each from a melt, at 30 K/ps from 1,900 to 700 K, at no pressure. Its cations began mixed at random, and cells so small can't show whether they would separate. r²SCAN relaxed the cells to zero pressure, though a cube keeps a shear stress, mostly of 1 to 2 GPa, and aged them: it put a vacancy (neutral, and +2) or a proton at each O, or a hydride beside each metal atom, relaxed, undid that and relaxed again, and kept forms that were over 0.04 eV lower with no O–O or metal–metal bond. A wider search can still find lower ones. A sputtered or ALD film isn't made so, and its structure may differ.", "known_errors": "A random sample of defects was repeated, across some tens of amorphous oxides of In or Sn with various other cations. At the same structures, 55 r²SCAN barriers differed in VASP by 0.04 eV (root mean square; 5% of their mean). Against the RPA at the same structures, 227 barriers differed by 14% of their mean in r²SCAN, 8% in HSE06, 7% in DD-PBE0 and 18% in HISS (root mean squares). On average r²SCAN's were 7% lower, and HISS's 7% higher. The following tests are of the same methods in amorphous In–Ga–Zn oxides, and not in this film. At 34 sites r²SCAN's search was repeated with twice the effort and another seed. Of their 50 lowest barriers, 37 stayed within 0.05 eV. The rest moved by a median of 24%, and three several-fold, mostly as the defect began in another form. At the full cutoff and with opposite finite differences, 12 hops' r²SCAN prefactors moved by 0.08 of a decade (root mean square; 20%), but the harmonic approximation itself wasn't tested. Converged again in cells eight times as large, in r²SCAN at the lower cutoff, 61 barriers moved by 0.10 eV (root mean square; 12% of their mean), and most where the defect rearranges the film widely. Nine more had saddles whose filled level lay over r²SCAN's conduction edge or within 0.3 eV of it, and at least four of those ionised. Even with their electrons kept at the defect, the nine fell by 25% on average (17% in HSE06 at those structures), and two by over 75%. ", "lab_check": "Nothing that this method gives for defects in this film has been checked against measurements. Against six measured amorphous oxides with Sn or Mg, HSE06's gaps were on average 31% too narrow, and HISS's and DD-PBE0's 12 and 15% off (root mean squares). What follows is of the same method in oxides of In, Ga and Zn alone. We found no measured barrier or rate that is known to be this defect's, so these values are unchecked. Models of films' anneals and transistors' drift that were built on like calculations have missed their tests against measurements.", "cell": {"atoms": "In22 Ga22 Mg22 O88", "side_Å": 12.33, "film's_density_g/cm³": 5.2}, "site": "cell 2, site 124 (In3Mg), an O that was chosen at random, apart from its cell's others", "charges": [{"charge": "+2", "start": {"vacant_O_site_in_the_perfect_film": {"its_metals_(and_how_many_O_each_has)": "Mg at 2.05 Å (5 O), In at 2.19 Å (5 O), In at 2.24 Å (6 O), In at 2.30 Å (6 O)", "Bader_charge_e": -1.39, "electron's_potential_energy_over_the_mean_at_O_eV": 0.21}}, "search": "13 relaxations at neighbouring places, 21 NEBs and 25 saddles", "hops": [{"hop": "the vacancy moves", "saddles_on_the_way": 1, "film's_change": {"furthest_move": "O by 2.00 Å", "move_over_0.5_Å": "3 O and 1 In", "bonds_broken": "1 In–O, 2 Ga–O and 2 Mg–O", "bonds_made": "2 In–O and 1 Mg–O"}, "saddle": {"its_unstable_mode_moves_most": "O", "moving_O's_metals": "In at 2.07 Å (4 O), In at 2.09 Å (6 O), In at 2.47 Å (6 O)", "atoms_within_3.5_Å_of_the_moving_O_xyz": "O 0.00 0.00 0.00; In 1.29 -1.60 -0.25; In 0.02 1.05 1.80; Ga 0.60 0.55 -2.22; In -2.34 0.39 -0.67; O 0.70 -1.32 -2.24; O -1.77 1.93 0.74; O -1.00 1.54 -2.02; O 2.36 1.61 1.50; O 1.18 -0.23 3.03; O 3.13 -0.94 0.31; O 2.33 1.37 -1.89; Mg 3.20 0.94 -0.13; In -0.82 3.21 -0.65; O -2.38 -1.19 -2.08", "imaginary_wavenumber_cm⁻¹": 68}, "end": {"metals_about_the_emptied_site": "In2GaMg"}, "end_over_the_start_eV": {"r²SCAN": 0.06, "HSE06": 0.1, "DD-PBE0": 0.12, "HISS": 0.12, "HSE06, relaxed": 0.1}, "barrier_eV": {"r²SCAN": 0.25, "HSE06": 0.28, "DD-PBE0": 0.28, "HISS": 0.28, "HSE06, relaxed": 0.27}, "barrier's_range_across_methods": {"eV": 0.03, "percent_of_their_mean": 12}, "zero-point_change_eV": 0.0, "rates": {"100 °C": {"prefactor_THz": 3.4, "log10_of_the_rate_per_second": {"r²SCAN": 9.1, "HSE06": 8.8, "DD-PBE0": 8.7, "HISS": 8.7, "HSE06, relaxed": 8.8}, "range_in_decades": 0.4}, "250 °C": {"prefactor_THz": 3.5, "log10_of_the_rate_per_second": {"r²SCAN": 10.1, "HSE06": 9.9, "DD-PBE0": 9.8, "HISS": 9.8, "HSE06, relaxed": 9.9}, "range_in_decades": 0.3}, "400 °C": {"prefactor_THz": 3.6, "log10_of_the_rate_per_second": {"r²SCAN": 10.7, "HSE06": 10.5, "DD-PBE0": 10.4, "HISS": 10.4, "HSE06, relaxed": 10.5}, "range_in_decades": 0.2}}}, {"hop": "the vacancy moves", "saddles_on_the_way": 1, "film's_change": {"furthest_move": "O by 2.42 Å", "move_over_0.5_Å": "3 O, 1 In and 1 Ga", "bonds_broken": "2 In–O and 2 Mg–O", "bonds_made": "1 In–O and 1 Mg–O"}, "saddle": {"its_unstable_mode_moves_most": "O", "moving_O's_metals": "Ga at 1.80 Å (4 O), In at 2.08 Å (5 O), In at 2.62 Å (6 O)", "atoms_within_3.5_Å_of_the_moving_O_xyz": "O 0.00 0.00 0.00; Ga -0.25 -1.27 1.25; In 1.64 1.25 -0.22; O -0.17 2.24 -1.10; In -0.93 0.65 -2.36; Mg -1.20 2.50 0.68; O -2.07 -1.42 1.50; O 0.27 -2.93 0.70; O 2.87 0.12 1.09; O 0.53 -0.80 2.93; O -2.65 -0.36 -1.58; Ga -2.95 -1.42 -0.13; O 2.56 0.72 -2.04", "imaginary_wavenumber_cm⁻¹": 120}, "end": {"metals_about_the_emptied_site": "In2GaMg"}, "end_over_the_start_eV": {"r²SCAN": 0.76, "HSE06": 0.81, "DD-PBE0": 0.84, "HISS": 0.91, "HSE06, relaxed": 0.8}, "barrier_eV": {"r²SCAN": 1.07, "HSE06": 1.09, "DD-PBE0": 1.11, "HISS": 1.16, "HSE06, relaxed": 1.08}, "barrier's_range_across_methods": {"eV": 0.09, "percent_of_their_mean": 8}, "zero-point_change_eV": -0.02, "rates": {"100 °C": {"prefactor_THz": 11.0, "log10_of_the_rate_per_second": {"r²SCAN": -1.4, "HSE06": -1.6, "DD-PBE0": -1.9, "HISS": -2.6, "HSE06, relaxed": -1.5}, "range_in_decades": 1.2}, "250 °C": {"prefactor_THz": 10.0, "log10_of_the_rate_per_second": {"r²SCAN": 2.7, "HSE06": 2.5, "DD-PBE0": 2.3, "HISS": 1.9, "HSE06, relaxed": 2.6}, "range_in_decades": 0.9}, "400 °C": {"prefactor_THz": 9.9, "log10_of_the_rate_per_second": {"r²SCAN": 5.0, "HSE06": 4.9, "DD-PBE0": 4.7, "HISS": 4.3, "HSE06, relaxed": 4.9}, "range_in_decades": 0.7}}}, {"hop": "the vacancy moves", "saddles_on_the_way": 2, "film's_change": {"furthest_move": "O by 3.15 Å", "move_over_0.5_Å": "6 O, 2 Mg, 1 Ga and 1 In", "bonds_broken": "4 In–O, 2 Ga–O and 2 Mg–O", "bonds_made": "3 In–O, 1 Ga–O and 2 Mg–O"}, "saddle": {"its_unstable_mode_moves_most": "Ga", "moving_O's_metals": "Mg at 2.03 Å (5 O), Ga at 2.05 Å (5 O), In at 2.08 Å (5 O)", "atoms_within_3.5_Å_of_the_moving_O_xyz": "O 0.00 0.00 0.00; Mg 0.68 -1.86 -0.44; Ga 0.52 -0.19 1.98; In 0.03 1.37 -1.57; Ga -2.10 -0.99 0.91; O 1.22 -1.87 1.49; O -1.27 -2.40 0.15; O 0.81 1.64 2.14; O -1.17 -0.79 2.46; O -0.03 -0.18 -3.02; O 0.72 2.94 -0.20; In 2.46 2.17 0.81", "imaginary_wavenumber_cm⁻¹": 153}, "end": {"metals_about_the_emptied_site": "In2Ga"}, "end_over_the_start_eV": {"r²SCAN": -0.11, "HSE06": 0.02, "DD-PBE0": 0.06, "HISS": 0.1, "HSE06, relaxed": 0.01}, "barrier_eV": {"r²SCAN": 1.16, "HSE06": 1.24, "DD-PBE0": 1.3, "HISS": 1.41, "HSE06, relaxed": 1.23}, "barrier's_range_across_methods": {"eV": 0.25, "percent_of_their_mean": 20}, "zero-point_change_eV": -0.05, "rates": {"100 °C": {"prefactor_THz": 71.0, "log10_of_the_rate_per_second": {"r²SCAN": -1.8, "HSE06": -2.9, "DD-PBE0": -3.7, "HISS": -5.2, "HSE06, relaxed": -2.7}, "range_in_decades": 3.4}, "250 °C": {"prefactor_THz": 61.0, "log10_of_the_rate_per_second": {"r²SCAN": 2.6, "HSE06": 1.8, "DD-PBE0": 1.3, "HISS": 0.2, "HSE06, relaxed": 2.0}, "range_in_decades": 2.4}, "400 °C": {"prefactor_THz": 57.0, "log10_of_the_rate_per_second": {"r²SCAN": 5.1, "HSE06": 4.5, "DD-PBE0": 4.0, "HISS": 3.2, "HSE06, relaxed": 4.6}, "range_in_decades": 1.9}}}]}, {"charge": "0", "start": {"vacant_O_site_in_the_perfect_film": {"its_metals_(and_how_many_O_each_has)": "Mg at 2.05 Å (5 O), In at 2.19 Å (5 O), In at 2.24 Å (6 O), In at 2.30 Å (6 O)", "Bader_charge_e": -1.39, "electron's_potential_energy_over_the_mean_at_O_eV": 0.21}, "trapped_electrons": {"of_the_highest_filled_level": "In with 3 O has 24% (and gains 0.75 e), In with 5 O has 13% (and gains 0.36 e)", "closest_of_those_metals": "In–In at 2.80 Å, against 3.12 in the perfect film"}}, "search": "14 relaxations at neighbouring places, 14 NEBs and 14 saddles", "ionising": "It can give electrons to the conduction band. In r²SCAN the lowest such way found has its top 0.92 eV over the start. That is only an upper bound, and has no rate, since the band lies well over its true edge at this k-point. That way is lower than any hop that was found at this charge, so in r²SCAN it would probably ionise first.", "hops": [{"hop": "the vacancy moves", "saddles_on_the_way": 2, "at_the_highest": "a rearrangement on the way", "film's_change": {"furthest_move": "O by 3.03 Å", "move_over_0.5_Å": "2 O and 1 Mg", "bonds_broken": "3 In–O and 1 Mg–O", "bonds_made": "3 In–O and 1 Mg–O"}, "saddle": {"its_unstable_mode_moves_most": "O", "moving_O's_metals": "Mg at 2.03 Å (5 O), In at 2.13 Å (5 O), In at 2.30 Å (6 O), In at 2.31 Å (5 O)", "atoms_within_3.5_Å_of_the_moving_O_xyz": "O 0.00 0.00 0.00; Mg -0.39 -1.63 1.15; In -1.19 1.76 0.04; In 0.40 -1.38 -1.80; In 2.22 0.08 0.62; O 2.27 0.20 -1.53; O -0.97 -2.53 -0.57; O 1.92 -2.00 1.02; O 0.13 2.66 -1.49; O -2.86 0.68 0.89; Ga 2.05 2.05 -1.57; O 0.05 -1.39 3.08; O 2.20 2.65 0.29; O -2.36 -1.86 1.79", "imaginary_wavenumber_cm⁻¹": 160}, "end": {"trapped_electrons": {"of_the_highest_filled_level": "In with 4 O has 22% (and gains 0.72 e), In with 5 O has 11% (and gains 0.30 e)", "closest_of_those_metals": "In–In at 3.16 Å, against 3.48 in the perfect film"}, "metals_about_the_emptied_site": "In3"}, "end_over_the_start_eV": {"r²SCAN": -0.34, "HSE06": -0.27, "DD-PBE0": -0.24, "HISS": -0.15, "HSE06, relaxed": -0.27}, "barrier_eV": {"r²SCAN": 0.98, "HSE06": 1.25, "DD-PBE0": 1.42, "HISS": 1.66, "HSE06, relaxed": 1.25}, "barrier's_range_across_methods": {"eV": 0.67, "percent_of_their_mean": 51}, "zero-point_change_eV": -0.08, "other_saddles_that_slow_it": [{"over_r²SCAN's_highest_eV": {"r²SCAN": -0.14, "HSE06": -0.37, "DD-PBE0": -0.52, "HISS": -0.7}, "imaginary_wavenumber_cm⁻¹": 53, "zero-point_change_eV": -0.04, "prefactor_THz": {"100 °C": 52.0, "250 °C": 48.0, "400 °C": 46.0}}], "rates": {"100 °C": {"prefactor_THz": 430.0, "log10_of_the_rate_per_second": {"HSE06": -2.2, "DD-PBE0": -4.5, "HISS": -7.7, "HSE06, relaxed": -2.2}, "range_in_decades": 5.5}, "250 °C": {"prefactor_THz": 320.0, "log10_of_the_rate_per_second": {"HSE06": 2.5, "DD-PBE0": 0.8, "HISS": -1.4, "HSE06, relaxed": 2.5}, "range_in_decades": 3.9}, "400 °C": {"prefactor_THz": 280.0, "log10_of_the_rate_per_second": {"HSE06": 5.1, "DD-PBE0": 3.8, "HISS": 2.1, "HSE06, relaxed": 5.1}, "range_in_decades": 3.1}}, "notes": ["At the saddle, in r²SCAN, the highest filled level lies over the conduction edge or within 0.3 eV of it, so in a larger cell the band may take its electrons.", "At the saddle, in DD-PBE0 and HISS, two electrons are unpaired, though the structure was found without spin.", "Its rates count the other saddle given too, while the barrier and the prefactor beside them are those of r²SCAN's highest alone. A height over it is from single points at both saddles, as the search left them, with spin tested only at a narrow gap. Relaxed HSE06 takes HSE06's."]}], "notes": ["The search went on past any minimum in which its electrons stayed on the same two metals, or in the same lone pair of a Sn, Sb or Ge, and counted that as its own site."]}], "note_on_the_runs": "A run of rough relaxations has up to four, with the time of all and the steps of the longest.", "run_times": ["rough r²SCAN relaxations of a search, in our DFT code, 8 runs (153 atoms): 250 to 1,572 s each on 4 vCPUs (AMD EPYC, Intel Xeon).", "rough r²SCAN bands, with their saddles and descents, in our DFT code, 35 runs (153 atoms): 316 to 3,147 s each on 4 vCPUs (AMD EPYC, Intel Xeon).", "r²SCAN saddle search and single point, in our DFT code, 4 runs (153 atoms): 192 to 386 s each on 8 vCPUs (AMD EPYC, Intel Xeon).", "single points in HSE06, DD-PBE0, HISS, with the search for lower states, in our DFT code, 8 runs (153 atoms): 37 to 229 s each on one H100.", "HSE06 saddle search and single point, in our DFT code, 4 runs (153 atoms): 31 to 47 s each on one H100.", "r²SCAN relaxation and single point, in our DFT code, 5 runs (153 atoms): 159 to 360 s each on 8 vCPUs (AMD EPYC, Intel Xeon).", "HSE06 relaxation and single point, in our DFT code, 4 runs (153 atoms): 27 to 36 s each on one H100.", "the whole cell's rough r²SCAN force constants, by finite differences, in our DFT code, 7 runs (153 atoms): 145 to 211 s each on one H100.", "single points in r²SCAN, HSE06, DD-PBE0, HISS, with the search for lower states, in our DFT code, 3 runs (153 atoms): 39 to 201 s each on one H100."]}